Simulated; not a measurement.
{"formula": "Cm2Ni2Cu", "space_group": "Immm", "property": "orbital make-up of the electronic states", "method": {"name": "r²SCAN, with Löwdin's projections of the states", "program": "our DFT code", "known_error": "In our tests on 61 crystals, our DFT code and VASP agreed within 0.05 eV on a centre and 1 point on a share nine times in ten, but another choice of orbitals often changes a share by 10 to 60% of itself, and typically moves a centre by 0.1 eV, or by 0.3 for an early metal's d and 0.7 for a metal's p."}, "notes": ["Our DFT code projects the states on free atoms' orbitals, made orthogonal by Löwdin's method, and our own script averages over energy, so counts and shares are approximate.", "A shell's centre is the mean energy of the middle 80% of its filled states, over all its element's atoms, and its marks are the means around their 10% and 90% points. Its count includes its share of the bonds, so a formally empty shell has one too.", "Energies are from the Fermi level, and states are counted down to −12 eV, or −17 for Cm 6d. A shell may have gaps between its marks, so its centre is a mean and needn't be a level. Weight in a distant band can pull a mark far out, and the centre too.", "In reality the 5f states of Cm are much changed by spin–orbit coupling and by correlation, which are left out, so their figures are only a rough guide.", "Densities of states are of both spins, and are converged to about 5%, except beside narrow peaks and in dips. Those at the Fermi level are averaged over about 0.1 eV, so beside a steep edge they take in its tail.", "The rest of the states lies in shells that aren't named, such as most elements' outer s, or in no orbital, as between the atoms. Most metals' empty p shells aren't projected on, so their neighbours' counts and shares take in part of that weight.", "The d shell of Cm is wide enough to take in part of the neighbours' states, so its weight in the filled states and at the Fermi level can be too high.", "The remaining notes are on the crystal's structure and ground state.", "Nearly all the compounds of Cm from which the hull is built are copies of like elements' compounds, so a missing competing phase is likelier than usual.", "r²SCAN can choose the wrong magnetic order in a metal."], "values": {"filled_shells": {"Cm 6d": {"electrons_per_atom": 2.5, "centre_eV": -2.46, "lower_mark_eV": -4.5, "upper_mark_eV": -0.3}, "Cm 5f": {"electrons_per_atom": 7.1, "centre_eV": -3.43, "lower_mark_eV": -3.8, "upper_mark_eV": -2.8}, "Ni 3d": {"electrons_per_atom": 8.8, "centre_eV": -1.88, "lower_mark_eV": -3.2, "upper_mark_eV": -1.0}, "Cu 3d": {"electrons_per_atom": 9.7, "centre_eV": -3.13, "lower_mark_eV": -3.9, "upper_mark_eV": -1.8}}, "states_at_the_fermi_level_per_eV_per_atom": 0.52, "mean_states_per_eV_per_atom_in_ranges_from_the_fermi_level": {"−1.5 to 0 eV": 1.04, "−0.3 to 0 eV": 0.63, "0 to 0.3 eV": 0.57, "0 to 1.5 eV": 0.87}, "shares_at_the_fermi_level_percent": {"Cm 6d": 48, "Ni 3d": 25, "Cm 5f": 6, "Cu 3d": 3, "the rest": 18}, "states_at_the_fermi_level_per_eV_per_atom_of_its_element": {"Cm 6d": 0.63, "Cm 5f": 0.076, "Ni 3d": 0.33, "Cu 3d": 0.083}}, "structure": {"cell": {"a": 4.215, "b": 5.188, "c": 8.234}, "sites": [["Cm", "4i", 0, 0, 0.3029], ["Ni", "4g", 0, 0.2569, 0], ["Cu", "2b", 0, 0.5, 0.5]], "relaxed_in": "r²SCAN", "starting_structure": "a guess, made by putting other elements into another crystal's structure, with its cell estimated from like compounds, by learned potentials and a fit to DFT's volumes"}, "ground_state": {"method": "r²SCAN", "program": "our DFT code", "energy_above_hull_meV_per_atom": 0, "magnetic_order": "antiferromagnetic"}, "notes_on_the_results": {"notes": ["Within 1.5 eV of the Fermi level the density of states, per eV and atom and averaged over about 0.1 eV, is highest (2.59) at the lower end of that range. Within 1.5 eV of the Fermi level it is lowest (0.51) at +0.05 eV."]}, "run_times": {"this_property": ["Our DFT code, r²SCAN single point with density of states (10 atoms, 8×8×8 k-mesh, 15×15×15 k-mesh for the density of states, spin-polarised): 2.8 min on 16 vCPUs (Intel Xeon)."]}}